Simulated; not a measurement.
{"formula": "RaZrN2", "space_group": "P4/nmm", "property": "effective masses", "method": {"name": "r²SCAN without spin–orbit coupling or phonons, as the bare bands' conductivity masses, averaged over each edge's carriers at 300 K", "program": "The DFT code and BoltzTraP2 26.3.1", "known_error": "In our tests against HSE06 with spin–orbit coupling, r²SCAN's mean masses were 8% off for the electrons of 12 semiconductors and 13% off for the holes of nine, which were mostly too light."}, "notes": ["A carrier's mass is the harmonic mean over directions.", "The distance to the next band is the least at one k-point, among the states within 0.1 eV of the edge.", "Spin–orbit coupling on its heavy atoms can change the masses markedly.", "Values are capped at 50 mₑ. A heavier mass is only rough, and the interpolation's noise can make it far too light.", "The remaining notes are on the crystal's structure and ground state.", "Nearly all the compounds of Ra from which the hull is built are copies of like elements' compounds, so a missing competing phase is likelier than usual.", "The gap in r²SCAN is typically 20 to 30% too narrow, by our tests."], "structure": {"origin_choice": 2, "cell": {"a": 4.212, "c": 8.61}, "sites": [["Ra", "2c", 0.25, 0.25, 0.3451], ["Zr", "2c", 0.25, 0.25, 0.9161], ["N", "2a", 0.75, 0.25, 0], ["N", "2c", 0.25, 0.25, 0.6855]], "relaxed_in": "r²SCAN", "starting_structure": "a guess, made by putting other elements into another crystal's structure, with its cell estimated from like compounds, by learned potentials and a fit to DFT's volumes"}, "values": {"electron_mass_mₑ": 0.34, "electron_masses_by_direction_mₑ": {"in the ab plane": 0.23, "along c": "over 50"}, "electron_density_of_states_mass_mₑ": 1.0, "effective_density_of_conduction_states_at_300_K_per_cm3": 2.7e+19, "conduction_bottom_at": "Γ", "distance_to_the_next_conduction_band_eV": 0.4, "hole_mass_mₑ": 0.82, "hole_masses_by_direction_mₑ": {"in the ab plane": 0.64, "along c": 1.8}, "hole_density_of_states_mass_mₑ": 1.9, "effective_density_of_valence_states_at_300_K_per_cm3": 6.6e+19, "valence_top_at": "A", "distance_to_the_next_valence_band_eV": 0.0}, "ground_state": {"method": "r²SCAN", "program": "dft", "energy_above_hull_meV_per_atom": 0, "magnetic_order": "none"}, "notes_on_the_results": {"notes": ["Electrons, whose edge lies at Γ: 0.23 mₑ in the ab plane and 3700 along c, with a harmonic mean of 0.34. Their density-of-states mass, with all bands and valleys, is 1.04 mₑ. At the edge's own wavevector, the next band lies 0.44 eV higher. Among the states within 0.1 eV of the edge, that vertical distance falls to about 0.40 eV.", "Two bands meet at the valence top, to within 5 meV."]}, "run_times": {"this_property": ["r²SCAN single point with band energies, 3 runs (8 atoms, 64 k-points): from 5 s (bands at 2 k-points) to 19 s (bands at 174 k-points) on 4 vCPUs (Intel Xeon), summing to 35 s.", "r²SCAN single point with band energies, 4 runs (8 atoms, 64 k-points): from 5 s to 14 s (both of those: bands at 320 k-points) on 16 vCPUs, summing to 33 s.", "BoltzTraP2, band interpolation and Boltzmann transport (8 atoms, 6 bands, 684 irreducible k-points): 21 s on 4 vCPUs (Intel Xeon).", "Together these used 13 vCPU-minutes."]}}